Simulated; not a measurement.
{"series": "Adsorption of the chlorosilanes on bare Cu₂O(111), beyond DFT", "what_changes": "the number of Cl", "about": "These values are gathered from the members' own records, and the series may have further members that aren't given here. A pair of members is compared in the methods that have both. The methods disagree on it if two put it in opposite orders, each by more than any stated margin, and it's otherwise too close to tell if one is within that margin. Signs are counted likewise. A percentage is null where the mean size is within the margin. Agreement between methods doesn't show that they're right.", "quantities": [{"quantity": "adsorption energy, in eV", "methods_and_checks": ["Plane-wave PAW DFT, with one adsorbate in a periodic slab's cell. A learned potential proposed the poses, r²SCAN+rVV10 relaxed the best, and the other functionals took its lowest structure, which they relaxed again on metals and left as it was elsewhere, so another form may be lower in them. Each value is for the lowest structure found in which the adsorbate stays whole, counted from the clean slab and the free adsorbate, and is negative for binding. A member that reacted in every start, or in effect in its lowest structure, is missing. Reactions weren't searched for and no barrier was calculated, so a member with no remark on a lower product may be only metastable too. Members can also differ in their cell, as each one's coverage shows, and unlike surfaces in their slab's thickness and in how fully they're ended. The methods beyond DFT are single points on r²SCAN+rVV10's structures. The RPA takes the whole slab and PBEsol's orbitals, and rSE adds renormalised single excitations. A CCSD(T)-corrected value is RPA+rSE's on the slab, or failing that r²SCAN+rVV10's, plus CCSD(T)'s difference from it on a capped cluster."], "members": [{"member": "SiH4", "note": "0.8 per nm²; H bonded to the surface's Cu at 1.54 Å; counted from a metastable form of the clean slab; in r²SCAN+rVV10 its class is unchecked against measurements; its own record has a doubt; in RPA+rSE its class is unchecked against measurements; a value beyond DFT has a doubt. ", "RPA+rSE": -0.96, "RPA": -0.52, "r²SCAN+rVV10": -0.82, "rev-vdW-DF2": -0.68, "RPBE-D3": -0.85, "HSE06-D3": -0.9, "ωB97M-V": -0.79}, {"member": "SiCl4", "note": "0.8 per nm²; Si bonded to the surface's O at 1.62 Å, with 1 Cu–O bond of the slab opened; counted from a metastable form of the clean slab; in r²SCAN+rVV10 its class is unchecked against measurements; its own record has a doubt; in RPA+rSE its class is unchecked against measurements; a value beyond DFT has a doubt. ", "RPA+rSE": -2.04, "RPA": -0.1, "r²SCAN+rVV10": -1.05, "rev-vdW-DF2": -0.87, "RPBE-D3": -0.98, "HSE06-D3": -0.79, "ωB97M-V": -0.27}], "agreement": {"margin": 0.05, "all methods": {"on_each_member's_sign": {"agree": 2, "disagree": 0}, "on_each_pair's_order": {"agree": 0, "disagree": 1}}, "RPA against RPA+rSE": {"on_each_member's_sign": {"agree": 2, "disagree": 0}, "on_each_pair's_order": {"agree": 0, "disagree": 1}, "mean_difference": 1.19, "mean_absolute_difference_as_percent_of_the_mean_size": 79.3, "mean_absolute_difference_in_changes_between_members_as_percent_of_their_mean_size": 138.9}, "r²SCAN+rVV10 against RPA+rSE": {"on_each_member's_sign": {"agree": 2, "disagree": 0}, "on_each_pair's_order": {"agree": 1, "disagree": 0}, "mean_difference": 0.565, "mean_absolute_difference_as_percent_of_the_mean_size": 37.7, "mean_absolute_difference_in_changes_between_members_as_percent_of_their_mean_size": 78.7}, "rev-vdW-DF2 against RPA+rSE": {"on_each_member's_sign": {"agree": 2, "disagree": 0}, "on_each_pair's_order": {"agree": 1, "disagree": 0}, "mean_difference": 0.725, "mean_absolute_difference_as_percent_of_the_mean_size": 48.3, "mean_absolute_difference_in_changes_between_members_as_percent_of_their_mean_size": 82.4}, "RPBE-D3 against RPA+rSE": {"on_each_member's_sign": {"agree": 2, "disagree": 0}, "on_each_pair's_order": {"agree": 1, "disagree": 0}, "mean_difference": 0.585, "mean_absolute_difference_as_percent_of_the_mean_size": 39.0, "mean_absolute_difference_in_changes_between_members_as_percent_of_their_mean_size": 88.0}, "HSE06-D3 against RPA+rSE": {"on_each_member's_sign": {"agree": 2, "disagree": 0}, "on_each_pair's_order": {"agree": 0, "disagree": 1}, "mean_difference": 0.655, "mean_absolute_difference_as_percent_of_the_mean_size": 43.7, "mean_absolute_difference_in_changes_between_members_as_percent_of_their_mean_size": 110.2}, "ωB97M-V against RPA+rSE": {"on_each_member's_sign": {"agree": 2, "disagree": 0}, "on_each_pair's_order": {"agree": 0, "disagree": 1}, "mean_difference": 0.97, "mean_absolute_difference_as_percent_of_the_mean_size": 64.7, "mean_absolute_difference_in_changes_between_members_as_percent_of_their_mean_size": 148.1}}}]}